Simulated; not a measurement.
{"material": "P6₃22 CaTa₄O₁₁(10-12) on Pmc2₁ ScAlN₂(010) [wurtzite (10-10)]", "family": "junctions of semiconductors and insulators", "design": {"substrate": "ScAlN2", "film": "CaTa4O11", "fit": 1}, "method": "One abrupt interface between two stoichiometric slabs in vacuum, at 0 K, with the film strained to the substrate. Indices are on the axes of each space group's standard setting. Each crystal was relaxed beforehand in r²SCAN+rVV10 in VASP. The learned potential PET-MAD ranked its faces and endings, and with D3 chose the arrangement, and but for magnetic metals and some other magnets set the film's thinning and inner displacements and each slab's far face, which DFT holds as they are. r²SCAN+rVV10 in our DFT code (PAW, 480 eV, dipole correction) relaxed up to 6 Å on each side of the interface, and the same atoms of each slab alone, for up to three pairs of endings. The values are those of the pair with the highest work of separation less the cost of its two cuts, which is the potential's less what the bare slabs gain in DFT. That pair's bare film is then compared, by its shape, with a table, made once beforehand, of the substrates that this library's calculations relaxed for the same cut of its face. Here the most like of them lies clearly above the lowest in a cell that tiles this one, of those with no more paired anions. So the film is also started from that lowest slab, strained to fit, and relaxed and run in the same way as the search's. It ends 0.26 J/m² lower, so the work of separation, the film's bare levels and the dipole are that film's. The field that carries the film's band edges to the interface in the joined cell is still fitted with the search's own film. Band edges are those of the unstrained bulk crystals in HSE06, plus any spin–orbit shift, lined up by the atoms' potentials in each slab's middle, and followed to the interface along any field there. The spin–orbit shifts of CaTa₄O₁₁ are from r²SCAN in VASP.", "check_against_measurements": {"summary": "The valence offsets were compared with published measurements on 103 pairs, whatever face was measured, and the conduction offsets on 40, many of them derived from measured gaps. They were 0.91 and 0.93 eV off (root mean square). Half of the valence offsets were within 0.38 eV, but 19 missed by over 1 eV, and the worst by 3.9 eV. Sorted afterwards, those with a face that is said to be made neutral by a partly filled plane, or with a warning of a field, did no better than predicting no change, and those with a gap of over 6 eV were about 1.2 eV off. The work and the dipole are unchecked. About a fifth of the library was added after this comparison: most of its magnets, ordered alloys and semimetals, every crystal of over 24 atoms, and those with Pr, Nd or a noble gas.", "properties": {"valence offset": {"bar": "missed, with a mean error in a change of 0.92 eV, against a bar of 0.35 and 1.76 for predicting no change", "least_change_taken_as_resolved": "0.95 eV"}, "conduction offset": {"bar": "missed, with a mean error in a change of 0.70 eV, against a bar of 0.35 and 1.42 for predicting no change", "least_change_taken_as_resolved": "0.95 eV"}}}, "warnings": ["Under this face, ScAlN₂'s ordered cell has planes with unlike shares of Sc and Al, where a random alloy's are alike. So its bare levels and the values belong to this ordering and ending, and needn't be the alloy's.", "ScAlN₂ is a small ordered cell, which stands for a crystal whose mixed atoms are usually disordered. Its gap and band edges may differ from a random one's by a few tenths of an eV.", "Only those faces of CaTa₄O₁₁ that have small cells were tried, so it may have one of lower energy.", "Nothing tests how far the two crystals would react in time, or whether this interface could be grown. Other faces, endings or oxygen contents can give very different values."], "caution": "Some of these results are doubtful; see the notes after them.", "substrate": {"formula": "ScAlN2", "space_group": "Pmc2_1", "lattice_lengths_A": [3.322, 5.916, 4.934], "face": "(010)", "cells_in_the_ending": 1, "outer_planes_before_relaxing": "ScN, AlN at 1.0 Å, AlN at 2.8 Å", "on_the_relaxed_bare_face": "each element's outermost atom lies at a depth of 0.0 Å for Sc, 0.1 Å for N and 0.9 Å for Al", "hse06_gap_eV": 4.21, "r2scan_rvv10_gap_without_spin_orbit_coupling_eV": 3.37, "spin_orbit_coupling_included": false, "bare_ionisation_energy_eV": 4.48, "bare_electron_affinity_eV": 0.27}, "film": {"formula": "CaTa4O11", "space_group": "P6_322", "lattice_lengths_A": [6.202, 6.202, 12.276], "face": "(10-12)", "cells_in_the_ending": 1, "outer_planes_before_relaxing": "Ta₂O₂, O₆ at 0.6 Å, CaTaO at 1.0 Å, Ta₂O₃ at 1.6 Å", "on_the_relaxed_bare_face": "each element's outermost atom lies at a depth of 0.0 Å for O, 1.0 Å for Ta and 1.3 Å for Ca", "note": "The lattice lengths are the unstrained crystal's, and the bare levels the strained film's.", "hse06_gap_eV": 4.95, "r2scan_rvv10_gap_without_spin_orbit_coupling_eV": 4.12, "spin_orbit_coupling_included": true, "bare_ionisation_energy_eV": 8.05, "bare_electron_affinity_eV": 3.1}, "fit": "1 cell of CaTa₄O₁₁(10-12) on 6 of ScAlN₂(010), with [1-210] along [10-1], in 98.3 Å² and 352 atoms; the film is strained by +2.2% and −5.0% in the plane and +1.5% along its normal", "values": {"valence_offset_eV": -1.46, "conduction_offset_eV": -0.72, "work_of_separation_J_per_m2": 2.27, "shortest_distance_across_A": 1.96, "interface_dipole_eV": 2.11, "alignment": "staggered (type II), with the lower conduction edge in CaTa₄O₁₁ and the higher valence edge in ScAlN₂"}, "standard_errors": {}, "definitions": {"valence_offset_eV": "The film's valence edge less the substrate's.", "conduction_offset_eV": "The film's conduction edge less the substrate's.", "work_of_separation_J_per_m2": "The energy to part the interface into two relaxed slabs, with the film still strained.", "shortest_distance_across_A": "The shortest distance between an atom of the substrate and one of the film.", "interface_dipole_eV": "How far joining raises the film's levels against the substrate's, from where a common vacuum level puts them."}, "search": ["the learned potential PET-MAD, with D3's dispersion, relaxed 32 placings, and has a work of separation of 2.52 J/m² for this one, against its own bare slabs", "ScAlN₂ ends, before relaxing and in one cell of its face, in ScN, AlN at 1.0 Å, AlN at 2.8 Å", "CaTa₄O₁₁ ends, before relaxing and in one cell of its face, in Ta₂O₂, O₆ at 0.6 Å, CaTaO at 1.0 Å, Ta₂O₃ at 1.6 Å", "ScAlN₂'s indices are on its ordered cell's axes, and its (010) is the (10-10) face of its parent wurtzite", "CaTa₄O₁₁ is chiral, and the search may have laid it in either hand"], "other_endings": [], "bonding": "shortest distance across 1.96 Å (O–Sc, the film's atom first); contacts within 1.17 times their covalent radii and 0.7 Å of both atoms' shortest: O–Sc 10.2 per nm² at 1.96–2.46 Å, Ta–N 4.1 per nm² at 1.96–2.22 Å, Ta–Al 1.0 per nm² at 2.72 Å, Ca–Al 1.0 per nm² at 3.42 Å", "structure": {"cell_A": [[3.322, 4.934, 0.0], [-13.287, 9.868, 0.0], [0.0, 0.0, 56.0]], "symbols": "Sc N Al N N Al N Sc Sc N Al N N Al N Sc Sc N Al N N Al N Sc Sc N Al N N Al N Sc Sc N Al N N Al N Sc Sc N Al N N Al N Sc Sc N Al N N Al N Sc Sc N Al N N Al N Sc Sc N Al N N Al N Sc Sc N Al N N Al N Sc Sc N Al N N Al N Sc Sc N Al N N Al N Sc Sc N Al N N Al N Sc Sc N Al N N Al N Sc Sc N Al N N Al N Sc Sc N Al N N Al N Sc Sc N Al N N Al N Sc Sc N Al N N Al N Sc Sc N Al N N Al N Sc Sc N Al N N Al N Sc Sc N Al N N Al N Sc Sc N Al N N Al N Sc Sc N Al N N Al N Sc Sc N Al N N Al N Sc O O Ta Ta O O O O O O Ca Ta O O Ta Ta O O O O Ca Ta O O O O O O Ta Ta O O O O Ta Ta O O O O O O Ca Ta O O Ta Ta O O O O Ca Ta O O O O O O Ta Ta O O O O Ta Ta O O O O O O Ca Ta O O Ta Ta O O O O Ca Ta O O O O O O Ta Ta O O O O Ta Ta O O O O O O Ca Ta O O Ta Ta O O O O Ca Ta O O O O O O Ta Ta O O O O Ta Ta O O O O O O Ca Ta O O Ta Ta O O O O Ca Ta O O O O O O Ta Ta O O", "substrate_atoms": 192, "positions_from_the_learned_potential_A": [[-9.97, 9.84, 6.58], [-9.97, 12.73, 6.6], [-8.31, 12.3, 7.44], [-8.31, 10.38, 7.58], [-8.31, 12.84, 9.25], [-11.63, 9.78, 9.37], [-9.97, 10.18, 10.28], [-9.97, 12.34, 10.33], [-9.97, 9.87, 12.4], [-9.97, 12.64, 12.44], [-8.3, 12.24, 13.37], [-8.3, 10.36, 13.49], [-8.3, 12.83, 15.14], [-11.63, 9.78, 15.26], [-9.97, 10.18, 16.19], [-9.97, 12.34, 16.24], [-9.97, 9.87, 18.31], [-9.97, 12.64, 18.36], [-8.3, 12.24, 19.29], [-8.3, 10.36, 19.4], [-8.3, 12.83, 21.06], [-11.63, 9.78, 21.18], [-9.97, 10.18, 22.1], [-9.97, 12.34, 22.15], [-10.05, 9.84, 24.24], [-10.06, 12.54, 24.29], [-8.41, 12.16, 25.23], [-8.35, 10.28, 25.29], [-8.56, 12.62, 27.05], [-11.84, 9.56, 27.06], [-10.09, 9.87, 27.75], [-10.2, 11.85, 28.16], [-3.33, 9.84, 6.58], [-6.65, 7.8, 6.6], [-4.99, 7.37, 7.44], [-4.99, 5.45, 7.58], [-4.99, 7.9, 9.25], [-4.99, 9.78, 9.37], [-6.65, 5.24, 10.28], [-6.65, 7.41, 10.33], [-6.64, 4.94, 12.4], [-6.64, 7.71, 12.44], [-4.98, 7.31, 13.37], [-4.98, 5.43, 13.49], [-4.98, 7.9, 15.14], [-4.98, 9.78, 15.26], [-6.64, 5.24, 16.19], [-6.64, 7.4, 16.24], [-6.64, 4.94, 18.31], [-6.64, 7.71, 18.36], [-4.98, 7.31, 19.29], [-4.98, 5.43, 19.4], [-4.98, 7.9, 21.06], [-4.98, 9.78, 21.18], [-6.64, 5.24, 22.1], [-6.64, 7.4, 22.15], [-6.59, 4.97, 24.2], [-6.65, 7.67, 24.23], [-4.97, 7.33, 25.13], [-4.85, 5.47, 25.18], [-5.12, 7.86, 26.91], [-5.07, 9.74, 26.78], [-6.66, 5.1, 27.43], [-6.67, 6.95, 28.19], [-6.65, 9.84, 6.58], [-9.97, 7.8, 6.6], [-8.31, 7.37, 7.44], [-4.99, 10.38, 7.58], [-8.31, 7.9, 9.25], [-8.31, 9.78, 9.37], [-6.65, 10.18, 10.28], [-9.97, 7.41, 10.33], [-6.64, 9.87, 12.4], [-9.97, 7.71, 12.44], [-8.3, 7.31, 13.37], [-4.98, 10.36, 13.49], [-8.3, 7.9, 15.14], [-8.3, 9.78, 15.26], [-6.64, 10.18, 16.19], [-9.97, 7.4, 16.24], [-6.64, 9.87, 18.31], [-9.97, 7.71, 18.36], [-8.3, 7.31, 19.29], [-4.98, 10.36, 19.4], [-8.3, 7.9, 21.06], [-8.3, 9.78, 21.18], [-6.64, 10.18, 22.1], [-9.97, 7.4, 22.15], [-6.72, 9.83, 24.14], [-10.06, 7.7, 24.31], [-8.32, 7.3, 25.16], [-5.06, 10.36, 25.08], [-8.21, 7.77, 26.97], [-8.32, 9.65, 27.04], [-6.57, 10.18, 27.95], [-10.0, 7.56, 27.93], [-3.33, 4.9, 6.58], [-3.33, 7.8, 6.6], [-1.67, 7.37, 7.44], [-1.67, 5.45, 7.58], [-1.67, 7.9, 9.25], [-4.99, 4.84, 9.37], [-3.33, 5.24, 10.28], [-3.33, 7.41, 10.33], [-3.32, 4.94, 12.4], [-3.32, 7.71, 12.44], [-1.66, 7.31, 13.37], [-1.66, 5.43, 13.49], [-1.66, 7.9, 15.14], [-4.98, 4.84, 15.26], [-3.32, 5.24, 16.19], [-3.32, 7.4, 16.24], [-3.32, 4.94, 18.31], [-3.32, 7.71, 18.36], [-1.66, 7.31, 19.29], [-1.66, 5.43, 19.4], [-1.66, 7.9, 21.06], [-4.98, 4.84, 21.18], [-3.32, 5.24, 22.1], [-3.32, 7.4, 22.15], [-3.18, 4.99, 24.2], [-3.24, 7.76, 24.3], [-1.53, 7.44, 25.25], [-1.57, 5.57, 25.38], [-1.36, 8.09, 27.03], [-4.79, 5.05, 26.98], [-3.2, 5.74, 28.05], [-3.3, 7.98, 27.85], [-9.97, 14.77, 6.58], [-0.01, 2.86, 6.6], [-11.63, 12.3, 7.44], [-11.63, 10.38, 7.58], [1.66, 2.97, 9.25], [1.66, 4.84, 9.37], [-0.0, 0.31, 10.28], [-0.0, 2.47, 10.33], [-0.0, 0.0, 12.4], [-0.0, 2.77, 12.44], [-11.63, 12.24, 13.37], [-11.63, 10.36, 13.49], [1.66, 2.96, 15.14], [1.66, 4.84, 15.26], [-0.0, 0.31, 16.19], [-0.0, 2.47, 16.24], [-0.0, 0.0, 18.31], [-0.0, 2.77, 18.36], [-11.63, 12.24, 19.29], [-11.63, 10.36, 19.4], [1.66, 2.96, 21.06], [1.66, 4.84, 21.18], [-0.0, 0.31, 22.1], [-0.0, 2.47, 22.15], [3.24, 4.85, 24.18], [-0.01, 2.82, 24.29], [-11.72, 12.13, 25.21], [-11.78, 10.24, 25.32], [1.55, 2.8, 26.99], [1.61, 4.68, 26.95], [3.05, 5.03, 28.19], [-0.06, 2.26, 28.18], [-0.01, 4.9, 6.58], [-3.33, 2.86, 6.6], [-1.67, 2.43, 7.44], [1.65, 5.45, 7.58], [-1.67, 2.97, 9.25], [-1.67, 4.84, 9.37], [-0.0, 5.24, 10.28], [-3.33, 2.47, 10.33], [-0.0, 4.94, 12.4], [-3.32, 2.77, 12.44], [-1.66, 2.38, 13.37], [1.66, 5.43, 13.49], [-1.66, 2.96, 15.14], [-1.66, 4.84, 15.26], [-0.0, 5.24, 16.19], [-3.32, 2.47, 16.24], [-0.0, 4.94, 18.31], [-3.32, 2.77, 18.36], [-1.66, 2.38, 19.29], [1.66, 5.43, 19.4], [-1.66, 2.96, 21.06], [-1.66, 4.84, 21.18], [-0.0, 5.24, 22.1], [-3.32, 2.47, 22.15], [0.01, 4.98, 24.23], [-3.22, 2.83, 24.27], [-1.63, 2.46, 25.29], [1.67, 5.49, 25.33], [-1.57, 3.2, 27.07], [-1.52, 5.13, 27.19], [0.21, 5.53, 28.02], [-3.11, 2.85, 28.32], [0.32, 3.83, 49.42], [-5.9, 5.16, 48.88], [0.91, 5.39, 48.64], [-6.33, 9.65, 48.6], [-9.77, 9.12, 48.7], [-5.14, 10.76, 49.42], [-11.3, 11.62, 48.57], [-2.69, 4.57, 48.48], [-6.83, 7.87, 48.85], [-0.91, 1.55, 48.91], [-4.65, 3.6, 47.95], [-9.7, 10.76, 47.98], [-7.7, 10.85, 48.11], [-0.5, 6.31, 47.9], [0.39, 2.44, 47.71], [-6.94, 6.13, 47.83], [1.59, 4.32, 47.33], [-5.08, 9.47, 47.28], [-9.25, 12.67, 47.15], [-2.81, 7.05, 46.9], [-10.24, 7.78, 46.74], [-2.07, 5.2, 46.92], [0.25, 0.73, 46.62], [-5.52, 7.03, 46.71], [-10.0, 10.08, 46.28], [-0.82, 3.59, 46.7], [-6.26, 4.69, 46.36], [-3.67, 4.5, 46.08], [-4.18, 8.1, 45.95], [-10.27, 13.78, 45.98], [-8.18, 6.8, 46.06], [1.59, 2.51, 45.93], [-11.89, 8.95, 45.0], [-1.49, 5.63, 44.86], [-11.19, 10.78, 44.82], [-5.04, 5.0, 44.78], [-5.12, 9.26, 44.64], [-4.15, 6.77, 44.49], [-6.92, 11.86, 44.45], [2.09, 4.68, 44.38], [-2.4, 8.26, 44.31], [-9.82, 11.98, 44.33], [-0.13, 3.87, 44.11], [-8.36, 6.26, 44.19], [-6.42, 6.01, 43.88], [0.77, 1.48, 43.62], [-8.29, 12.67, 43.36], [-2.43, 6.5, 43.38], [-10.37, 9.54, 43.38], [-3.66, 4.68, 43.38], [-8.05, 7.96, 43.1], [-1.55, 2.4, 42.82], [-5.69, 7.99, 42.67], [-0.7, 0.6, 42.67], [-8.37, 10.93, 42.33], [-0.94, 7.27, 42.41], [-5.58, 10.41, 42.35], [-9.53, 13.8, 42.32], [-1.62, 4.98, 42.29], [0.89, 4.86, 42.07], [-2.88, 3.52, 41.86], [-9.06, 9.19, 41.93], [-3.57, 7.08, 41.88], [-10.48, 7.84, 41.69], [-7.33, 9.19, 40.93], [-0.25, 1.01, 40.77], [-6.61, 11.04, 40.78], [-0.43, 5.36, 40.71], [-3.85, 4.65, 40.57], [-2.89, 2.17, 40.35], [-5.65, 7.23, 40.33], [-9.94, 9.94, 40.31], [-1.13, 3.64, 40.28], [-8.54, 7.27, 40.25], [-12.11, 9.03, 39.97], [-3.82, 6.57, 39.98], [-1.88, 6.34, 39.78], [-7.98, 11.67, 39.52], [-7.07, 8.06, 39.26], [-1.21, 1.89, 39.28], [-5.83, 9.87, 39.28], [0.88, 5.0, 39.27], [-3.51, 8.28, 39.0], [-10.3, 12.6, 38.72], [-4.47, 3.38, 38.57], [-9.44, 10.79, 38.56], [-7.15, 6.32, 38.23], [0.28, 2.66, 38.31], [-4.36, 5.8, 38.24], [-8.31, 9.19, 38.22], [-0.4, 0.38, 38.19], [-11.18, 10.12, 37.97], [1.66, 3.85, 37.75], [-4.52, 9.52, 37.82], [-2.35, 2.47, 37.78], [-5.94, 8.17, 37.59], [-6.11, 4.59, 36.83], [-9.0, 11.2, 36.66], [-5.39, 6.43, 36.68], [-12.5, 10.62, 36.61], [0.69, 4.98, 36.47], [1.65, 2.5, 36.25], [-1.11, 7.56, 36.22], [-5.39, 10.27, 36.21], [-9.88, 13.84, 36.18], [-4.0, 7.59, 36.15], [-7.57, 9.36, 35.87], [-2.6, 1.96, 35.88], [-0.66, 1.73, 35.68], [-6.76, 7.07, 35.42], [-2.52, 8.39, 35.15], [-9.95, 12.09, 35.18], [-4.61, 5.26, 35.18], [-11.19, 10.27, 35.17], [-2.29, 3.68, 34.9], [-9.01, 7.99, 34.64], [0.11, 3.68, 34.5], [-8.18, 6.16, 34.47], [-2.65, 6.65, 34.09], [-8.41, 12.85, 34.27], [0.1, 6.09, 34.19], [-3.74, 9.49, 34.08], [-9.1, 10.56, 34.1], [-6.58, 10.38, 33.92], [-10.37, 9.07, 33.72], [-3.29, 4.9, 33.75], [-11.01, 12.68, 33.66], [-4.7, 3.51, 33.44], [-1.54, 4.81, 32.73], [-7.66, 6.57, 32.58], [-0.82, 6.68, 32.52], [-7.87, 10.91, 32.56], [-11.21, 10.24, 32.36], [-10.21, 7.67, 32.32], [0.2, 2.66, 32.19], [-4.06, 5.49, 32.04], [-8.52, 9.25, 31.98], [-2.6, 2.71, 32.13], [-6.22, 4.64, 31.72], [-11.16, 12.16, 31.7], [-9.22, 11.97, 31.61], [-2.17, 7.16, 31.1], [-1.11, 3.61, 31.16], [-8.59, 7.45, 31.09], [-0.04, 5.42, 31.07], [-6.43, 10.51, 31.19], [2.5, 4.09, 30.91], [-4.31, 8.2, 29.74], [-11.77, 9.18, 30.47], [-3.58, 5.99, 30.14], [-1.61, 2.04, 29.85], [-7.12, 8.3, 30.02], [-11.38, 11.43, 29.93], [-2.64, 4.29, 30.07], [-7.84, 6.07, 29.85], [-5.35, 5.69, 29.84], [-5.76, 9.55, 29.62], [1.39, 5.13, 29.62], [-10.0, 7.88, 29.85], [0.23, 3.52, 29.7]], "relaxed_positions_A": [[-9.97, 9.84, 6.58], [-9.97, 12.73, 6.6], [-8.31, 12.3, 7.44], [-8.31, 10.38, 7.58], [-8.31, 12.84, 9.25], [-11.63, 9.78, 9.37], [-9.97, 10.18, 10.28], [-9.97, 12.34, 10.33], [-9.97, 9.87, 12.4], [-9.97, 12.64, 12.44], [-8.3, 12.24, 13.37], [-8.3, 10.36, 13.49], [-8.3, 12.83, 15.14], [-11.63, 9.78, 15.26], [-9.97, 10.18, 16.19], [-9.97, 12.34, 16.24], [-9.97, 9.87, 18.31], [-9.97, 12.64, 18.36], [-8.3, 12.24, 19.29], [-8.3, 10.36, 19.4], [-8.3, 12.83, 21.06], [-11.63, 9.78, 21.18], [-9.97, 10.18, 22.1], [-9.97, 12.34, 22.15], [-10.05, 9.84, 24.25], [-10.06, 12.55, 24.29], [-8.4, 12.16, 25.23], [-8.34, 10.28, 25.29], [-8.54, 12.62, 27.06], [-11.83, 9.55, 27.08], [-10.08, 9.89, 27.76], [-10.2, 11.87, 28.17], [-3.33, 9.84, 6.58], [-6.65, 7.8, 6.6], [-4.99, 7.37, 7.44], [-4.99, 5.45, 7.58], [-4.99, 7.9, 9.25], [-4.99, 9.78, 9.37], [-6.65, 5.24, 10.28], [-6.65, 7.41, 10.33], [-6.64, 4.94, 12.4], [-6.64, 7.71, 12.44], [-4.98, 7.31, 13.37], [-4.98, 5.43, 13.49], [-4.98, 7.9, 15.14], [-4.98, 9.78, 15.26], [-6.64, 5.24, 16.19], [-6.64, 7.4, 16.24], [-6.64, 4.94, 18.31], [-6.64, 7.71, 18.36], [-4.98, 7.31, 19.29], [-4.98, 5.43, 19.4], [-4.98, 7.9, 21.06], [-4.98, 9.78, 21.18], [-6.64, 5.24, 22.1], [-6.64, 7.4, 22.15], [-6.59, 4.97, 24.21], [-6.65, 7.69, 24.22], [-4.96, 7.33, 25.14], [-4.85, 5.47, 25.19], [-5.12, 7.87, 26.91], [-5.06, 9.75, 26.78], [-6.65, 5.1, 27.43], [-6.66, 6.95, 28.19], [-6.65, 9.84, 6.58], [-9.97, 7.8, 6.6], [-8.31, 7.37, 7.44], [-4.99, 10.38, 7.58], [-8.31, 7.9, 9.25], [-8.31, 9.78, 9.37], [-6.65, 10.18, 10.28], [-9.97, 7.41, 10.33], [-6.64, 9.87, 12.4], [-9.97, 7.71, 12.44], [-8.3, 7.31, 13.37], [-4.98, 10.36, 13.49], [-8.3, 7.9, 15.14], [-8.3, 9.78, 15.26], [-6.64, 10.18, 16.19], [-9.97, 7.4, 16.24], [-6.64, 9.87, 18.31], [-9.97, 7.71, 18.36], [-8.3, 7.31, 19.29], [-4.98, 10.36, 19.4], [-8.3, 7.9, 21.06], [-8.3, 9.78, 21.18], [-6.64, 10.18, 22.1], [-9.97, 7.4, 22.15], [-6.72, 9.84, 24.14], [-10.05, 7.71, 24.3], [-8.31, 7.31, 25.16], [-5.05, 10.37, 25.09], [-8.2, 7.78, 26.97], [-8.31, 9.66, 27.05], [-6.58, 10.18, 27.95], [-9.99, 7.55, 27.94], [-3.33, 4.9, 6.58], [-3.33, 7.8, 6.6], [-1.67, 7.37, 7.44], [-1.67, 5.45, 7.58], [-1.67, 7.9, 9.25], [-4.99, 4.84, 9.37], [-3.33, 5.24, 10.28], [-3.33, 7.41, 10.33], [-3.32, 4.94, 12.4], [-3.32, 7.71, 12.44], [-1.66, 7.31, 13.37], [-1.66, 5.43, 13.49], [-1.66, 7.9, 15.14], [-4.98, 4.84, 15.26], [-3.32, 5.24, 16.19], [-3.32, 7.4, 16.24], [-3.32, 4.94, 18.31], [-3.32, 7.71, 18.36], [-1.66, 7.31, 19.29], [-1.66, 5.43, 19.4], [-1.66, 7.9, 21.06], [-4.98, 4.84, 21.18], [-3.32, 5.24, 22.1], [-3.32, 7.4, 22.15], [-3.18, 4.99, 24.21], [-3.24, 7.77, 24.29], [-1.53, 7.43, 25.25], [-1.57, 5.55, 25.38], [-1.36, 8.07, 27.03], [-4.78, 5.04, 26.99], [-3.22, 5.74, 28.06], [-3.3, 7.97, 27.85], [-9.97, 14.77, 6.58], [-0.01, 2.86, 6.6], [-11.63, 12.3, 7.44], [-11.63, 10.38, 7.58], [1.66, 2.97, 9.25], [1.66, 4.84, 9.37], [-0.0, 0.31, 10.28], [-0.0, 2.47, 10.33], [0.0, 0.0, 12.4], [0.0, 2.77, 12.44], [-11.63, 12.24, 13.37], [-11.63, 10.36, 13.49], [1.66, 2.96, 15.14], [1.66, 4.84, 15.26], [0.0, 0.31, 16.19], [0.0, 2.47, 16.24], [0.0, 0.0, 18.31], [0.0, 2.77, 18.36], [-11.63, 12.24, 19.29], [-11.63, 10.36, 19.4], [1.66, 2.96, 21.06], [1.66, 4.84, 21.18], [0.0, 0.31, 22.1], [0.0, 2.47, 22.15], [3.24, 4.85, 24.19], [-0.01, 2.82, 24.29], [-11.72, 12.13, 25.22], [-11.78, 10.24, 25.33], [1.55, 2.79, 27.0], [1.61, 4.67, 26.97], [3.07, 5.01, 28.2], [-0.07, 2.24, 28.19], [-0.01, 4.9, 6.58], [-3.33, 2.86, 6.6], [-1.67, 2.43, 7.44], [1.65, 5.45, 7.58], [-1.67, 2.97, 9.25], [-1.67, 4.84, 9.37], [-0.0, 5.24, 10.28], [-3.33, 2.47, 10.33], [0.0, 4.94, 12.4], [-3.32, 2.77, 12.44], [-1.66, 2.38, 13.37], [1.66, 5.43, 13.49], [-1.66, 2.96, 15.14], [-1.66, 4.84, 15.26], [0.0, 5.24, 16.19], [-3.32, 2.47, 16.24], [0.0, 4.94, 18.31], [-3.32, 2.77, 18.36], [-1.66, 2.38, 19.29], [1.66, 5.43, 19.4], [-1.66, 2.96, 21.06], [-1.66, 4.84, 21.18], [0.0, 5.24, 22.1], [-3.32, 2.47, 22.15], [0.02, 4.98, 24.24], [-3.22, 2.83, 24.27], [-1.63, 2.46, 25.3], [1.68, 5.48, 25.34], [-1.57, 3.18, 27.08], [-1.52, 5.11, 27.2], [0.22, 5.54, 28.02], [-3.11, 2.82, 28.33], [0.32, 3.82, 49.43], [-5.9, 5.14, 48.89], [0.9, 5.38, 48.65], [-6.33, 9.64, 48.61], [-9.77, 9.11, 48.71], [-5.14, 10.74, 49.43], [-11.3, 11.61, 48.58], [-2.69, 4.56, 48.49], [-6.83, 7.86, 48.86], [-0.91, 1.54, 48.92], [-4.65, 3.59, 47.96], [-9.71, 10.75, 47.99], [-7.7, 10.84, 48.12], [-0.5, 6.3, 47.91], [0.39, 2.42, 47.72], [-6.94, 6.12, 47.84], [1.58, 4.3, 47.34], [-5.08, 9.46, 47.29], [-9.25, 12.66, 47.16], [-2.81, 7.04, 46.91], [-10.25, 7.76, 46.75], [-2.08, 5.19, 46.93], [0.25, 0.72, 46.63], [-5.53, 7.02, 46.72], [-10.0, 10.07, 46.29], [-0.82, 3.58, 46.71], [-6.26, 4.68, 46.37], [-3.67, 4.49, 46.09], [-4.18, 8.09, 45.96], [-10.27, 13.76, 45.99], [-8.18, 6.79, 46.07], [1.59, 2.5, 45.94], [-11.89, 8.94, 45.01], [-1.49, 5.62, 44.87], [-11.19, 10.77, 44.83], [-5.04, 4.99, 44.79], [-5.12, 9.25, 44.65], [-4.15, 6.76, 44.5], [-6.92, 11.85, 44.46], [2.09, 4.67, 44.39], [-2.4, 8.25, 44.32], [-9.82, 11.97, 44.34], [-0.13, 3.86, 44.12], [-8.36, 6.25, 44.2], [-6.42, 6.0, 43.89], [0.77, 1.47, 43.63], [-8.29, 12.66, 43.37], [-2.43, 6.49, 43.39], [-10.37, 9.53, 43.39], [-3.66, 4.67, 43.39], [-8.05, 7.94, 43.12], [-1.55, 2.39, 42.83], [-5.69, 7.98, 42.68], [-0.7, 0.59, 42.68], [-8.37, 10.92, 42.34], [-0.94, 7.26, 42.42], [-5.58, 10.4, 42.36], [-9.53, 13.79, 42.33], [-1.62, 4.97, 42.3], [0.88, 4.85, 42.08], [-2.88, 3.51, 41.87], [-9.06, 9.18, 41.94], [-3.57, 7.07, 41.89], [-10.48, 7.83, 41.7], [-7.33, 9.18, 40.94], [-0.25, 1.0, 40.78], [-6.61, 11.03, 40.79], [-0.43, 5.35, 40.72], [-3.85, 4.64, 40.58], [-2.89, 2.16, 40.36], [-5.65, 7.22, 40.34], [-9.94, 9.93, 40.32], [-1.13, 3.63, 40.29], [-8.54, 7.25, 40.26], [-12.11, 9.02, 39.98], [-3.82, 6.55, 39.99], [-1.88, 6.33, 39.79], [-7.98, 11.66, 39.53], [-7.07, 8.05, 39.27], [-1.21, 1.88, 39.29], [-5.83, 9.86, 39.29], [0.88, 4.99, 39.28], [-3.51, 8.27, 39.01], [-10.3, 12.58, 38.73], [-4.47, 3.37, 38.58], [-9.44, 10.78, 38.57], [-7.15, 6.31, 38.24], [0.28, 2.65, 38.32], [-4.36, 5.79, 38.25], [-8.31, 9.18, 38.23], [-0.4, 0.36, 38.2], [-11.18, 10.11, 37.98], [1.66, 3.84, 37.76], [-4.52, 9.51, 37.83], [-2.35, 2.46, 37.79], [-5.94, 8.16, 37.6], [-6.11, 4.57, 36.84], [-9.0, 11.19, 36.67], [-5.39, 6.42, 36.69], [-12.5, 10.61, 36.62], [0.69, 4.96, 36.48], [1.65, 2.49, 36.26], [-1.11, 7.54, 36.23], [-5.39, 10.26, 36.22], [-9.88, 13.83, 36.19], [-4.0, 7.58, 36.16], [-7.57, 9.35, 35.88], [-2.6, 1.95, 35.89], [-0.66, 1.72, 35.69], [-6.76, 7.05, 35.43], [-2.53, 8.38, 35.16], [-9.96, 12.07, 35.19], [-4.61, 5.25, 35.19], [-11.19, 10.25, 35.18], [-2.29, 3.66, 34.91], [-9.02, 7.98, 34.66], [0.11, 3.67, 34.49], [-8.18, 6.15, 34.47], [-2.66, 6.64, 34.1], [-8.41, 12.84, 34.29], [0.1, 6.08, 34.2], [-3.75, 9.48, 34.1], [-9.11, 10.55, 34.1], [-6.59, 10.37, 33.92], [-10.37, 9.06, 33.73], [-3.28, 4.89, 33.74], [-11.01, 12.67, 33.67], [-4.7, 3.5, 33.45], [-1.53, 4.79, 32.74], [-7.67, 6.57, 32.58], [-0.82, 6.68, 32.53], [-7.88, 10.9, 32.56], [-11.22, 10.23, 32.37], [-10.21, 7.66, 32.33], [0.2, 2.64, 32.18], [-4.05, 5.46, 32.04], [-8.52, 9.23, 31.99], [-2.61, 2.71, 32.13], [-6.21, 4.63, 31.73], [-11.17, 12.14, 31.72], [-9.22, 11.95, 31.6], [-2.17, 7.16, 31.11], [-1.11, 3.61, 31.14], [-8.6, 7.45, 31.09], [-0.04, 5.4, 31.08], [-6.44, 10.53, 31.17], [2.48, 4.07, 30.93], [-4.31, 8.19, 29.75], [-11.8, 9.17, 30.48], [-3.59, 6.0, 30.13], [-1.59, 2.02, 29.86], [-7.13, 8.3, 30.02], [-11.4, 11.43, 29.94], [-2.63, 4.3, 30.07], [-7.86, 6.08, 29.83], [-5.36, 5.7, 29.86], [-5.77, 9.55, 29.62], [1.38, 5.11, 29.64], [-10.01, 7.9, 29.86], [0.21, 3.53, 29.68]], "largest_force_eV_per_A": 0.039}, "notes_on_the_results": {"warnings": ["In the slab of CaTa₄O₁₁, the elements' potentials have shifted from the bulk's by amounts that differ by 0.31 eV, and their mean places its edges.", "Alone, the slab of CaTa₄O₁₁ has rearranged, moving an atom of O by 2.0 Å. Its bare levels are that slab's, and the work is measured against it.", "The joined cell is the search's own, and wasn't started again from the lower bare film, so it may not be the lowest. A lower one would have a higher work, and could have another line-up and dipole.", "The comparison with measurements had each search's own bare slabs and joined cell, so it doesn't test a work that is found this way."]}, "run_times": ["structure search with the learned potential PET-MAD and D3 (352 atoms): 814 s on 16 vCPUs (Intel Xeon).", "r²SCAN+rVV10 potentials and edges of a bulk crystal in our DFT code, 2 runs (8 to 32 atoms): 4 to 14 s each on 16 vCPUs (AMD EPYC).", "HSE06 band edges of a bulk crystal in our DFT code (8 atoms): 5 s on 16 vCPUs (AMD EPYC).", "HSE06 band edges of a bulk crystal in our DFT code (32 atoms): 20 s on 60 vCPUs (AMD EPYC).", "r²SCAN+rVV10 relaxation of a slab in our DFT code (352 atoms): 829 s on 60 vCPUs (Intel Xeon).", "r²SCAN+rVV10 single point of a slab in our DFT code (352 atoms): 315 s on 60 vCPUs (Intel Xeon).", "r²SCAN+rVV10 relaxation of a slab in our DFT code, 2 runs (160 to 192 atoms): 278 to 298 s each on 16 vCPUs (Intel Xeon).", "r²SCAN+rVV10 single point of a slab in our DFT code, 2 runs (160 to 192 atoms): 173 to 230 s each on 16 vCPUs (Intel Xeon).", "r²SCAN+rVV10 relaxation of the film that starts from the table's slab in our DFT code (160 atoms): 523 s on 16 vCPUs (Intel Xeon).", "r²SCAN+rVV10 single point of the film that starts from the table's slab in our DFT code (160 atoms): 145 s on 16 vCPUs (Intel Xeon).", "HSE06 band edges of ScAlN₂, at listed points and over the zone, in our DFT code (8 atoms): 7 s on 16 vCPUs (Intel Xeon).", "HSE06 band edges of CaTa₄O₁₁, at listed points and over the zone, in our DFT code (32 atoms): 94 s on 16 vCPUs (AMD EPYC)."]}